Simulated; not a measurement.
{"formula": "BaPmAgTe3", "space_group": "Cmcm", "property": "orbital make-up of the electronic states", "method": {"name": "r²SCAN+rVV10, with Löwdin's projections of the states", "program": "our DFT code", "known_error": "In our tests on 61 crystals, our DFT code and VASP agreed within 0.05 eV on a centre and 1 point on a share nine times in ten, but another choice of orbitals often changes a share by 10 to 60% of itself, and typically moves a centre by 0.1 eV, or by 0.3 for an early metal's d and 0.7 for a metal's p."}, "notes": ["Our DFT code projects the states on free atoms' orbitals, made orthogonal by Löwdin's method, and our own script averages over energy, so counts and shares are approximate.", "A shell's centre is the mean energy of the middle 80% of its filled states, over all its element's atoms, and its marks are the means around their 10% and 90% points. Its count includes its share of the bonds, so a formally empty shell has one too.", "Energies are from the valence-band top, and states are counted down to −12 eV, or −17 for Ba 5p, Pm 5d, Te 5s and Te 5p. A shell may have gaps between its marks, so its centre is a mean and needn't be a level. Weight in a distant band can pull a mark far out, and the centre too.", "The shares of the highest filled and the lowest empty state are means over any states that are degenerate with them. Those within 0.3 eV can differ, since a flatter band nearby can outweigh that state.", "The rest of the states lies in shells that aren't named, such as most elements' outer s, or in no orbital, as between the atoms. Most metals' empty p shells aren't projected on, so their neighbours' counts and shares take in part of that weight.", "The empty d shell of Ba is projected on for the shares, and not for the counts.", "The d shells of Ba and Pm are wide enough to take in part of the neighbours' states, so their weight in the filled states can be too high.", "These states are calculated without spin–orbit coupling, which would split Ba 5p and Te 5p.", "The remaining notes are on the crystal's structure and ground state.", "Pm is calculated as trivalent, with its 4f electrons held in the core, so their moment and levels are left out. Its PAW file is pslibrary's, regenerated with an added f projector that was set by agreement with VASP.", "r²SCAN+rVV10 puts Cu's and Ag's filled d levels too high, so such a compound's gap is typically 0.6 to 1.1 eV too narrow, and can close.", "With spin–orbit coupling a gap in r²SCAN+rVV10 is usually too narrow, so it needn't be nearer the real one than the gap without.", "The ground state's values with spin–orbit coupling are our DFT code's without it, plus the changes that VASP finds in r²SCAN, since our DFT code can't add it with our PAW files that hold 4f electrons in the core."], "caution": "The crystal's structure or ground state is in some doubt; see the notes after the results.", "values": {"filled_shells": {"Ag 4d": {"electrons_per_atom": 9.9, "centre_eV": -4.31, "lower_mark_eV": -4.7, "upper_mark_eV": -2.6}, "Ba 5p": {"electrons_per_atom": 6.0, "centre_eV": -13.5, "lower_mark_eV": -13.7, "upper_mark_eV": -13.0}, "Pm 5d": {"electrons_per_atom": 2.0, "centre_eV": null, "lower_mark_eV": null, "upper_mark_eV": -1.2}, "Te 5s": {"electrons_per_atom": 1.8, "centre_eV": -10.67, "lower_mark_eV": -11.1, "upper_mark_eV": -9.2}, "Te 5p": {"electrons_per_atom": 4.9, "centre_eV": -2.16, "lower_mark_eV": -4.2, "upper_mark_eV": -0.8}}, "shares_within_0.3_eV_of_the_valence_band_top_percent": {"Te 5p": 84, "Ag 4d": 9, "Pm 5d": 3, "Ba 5d": 2, "the rest": 2}, "shares_within_0.3_eV_of_the_conduction_band_bottom_percent": {"Pm 5d": 57, "Ba 5d": 27, "Te 5p": 7, "Ag 4d": 2, "the rest": 6}, "shares_of_the_highest_filled_state_percent": {"Te 5p": 89, "Ag 4d": 9, "the rest": 2}, "shares_of_the_lowest_empty_state_percent": {"Pm 5d": 57, "Ba 5d": 29, "Te 5p": 5, "Ag 4d": 2, "the rest": 7}}, "structure": {"cell": {"a": 4.544, "b": 15.039, "c": 11.569}, "sites": [["Ag", "4c", 0, 0.4699, 0.25], ["Ba", "4c", 0, 0.7541, 0.25], ["Pm", "4a", 0, 0, 0], ["Te", "4c", 0, 0.0812, 0.25], ["Te", "8f", 0, 0.3587, 0.0559]], "relaxed_in": "r²SCAN+rVV10", "starting_structure": "a guess, made by putting other elements into another crystal's structure, and relaxing or resizing it with learned potentials"}, "ground_state": {"method": "r²SCAN+rVV10", "program": "our DFT code", "energy_above_hull_meV_per_atom": 0, "magnetic_order_without_4f_moments": "none"}, "notes_on_the_results": {"notes": ["Part of Pm 5d lies far down, among the s bands, which pull its lower mark down to −8.7 eV, and can pull its centre too, which comes out at −2.77 eV, so neither is given as a value.", "The highest energy at which Ba 5p holds most of the states is −13.34 eV, and the next band begins 1.85 eV above that.", "The remaining notes are on the crystal's structure and ground state.", "The ground state's band edges weren't searched for again with spin–orbit coupling, so its gap with that may be too wide."]}, "run_times": {"this_property": ["Our DFT code, r²SCAN+rVV10 single point with density of states, 2 runs (12 atoms, 147 k-points, 845-point k-mesh for the density of states): 96 s to 3.2 min each on 16 vCPUs (Intel Xeon).", "Of these, the runs added for the analysis of the shells (methods run: r²SCAN+rVV10) used 26 vCPU-minutes.", "Of these, the runs added for the analysis of the band edges (methods run: r²SCAN+rVV10) used 52 vCPU-minutes.", "A calculation may also rest on runs that weren't added for it."]}}